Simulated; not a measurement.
{"formula": "Fr2Au2Tl", "space_group": "C2/c", "property": "relaxed structure and formation energy", "method": {"name": "r²SCAN", "program": "our DFT code", "known_error": "On alloys and other crystals with few anions or none in our tests, it missed measured formation enthalpies by 0.05 eV per atom and volumes by 1.5% on average."}, "notes": ["A learned potential took the relaxation's first steps, and DFT finished it. No distortion of lower symmetry was looked for, except any that an order of spins or orbitals brings, so the crystal may be unstable against one.", "The values with spin–orbit coupling rest on a further run, with no atom moved. All the others leave it out. In our tests on six compounds, our DFT code and VASP differed by 0.01 eV per atom on average in the coupling's effect on the formation energy.", "The hull is built from a list of measured and predicted phases of these elements, in the same method. Most of those were relaxed by a learned potential and then loosely by DFT, which in a few left the potential's cell as it was.", "The states at the Fermi level are averaged over about 0.1 eV.", "Our list of phases has no other structure of this formula, so none was compared.", "Nearly all the compounds of Fr from which the hull is built are copies of like elements' compounds, so a missing competing phase is likelier than usual.", "Francium has no stable isotope, so this crystal is radioactive."], "values": {"formation_energy_eV_per_atom": -0.232, "energy_above_hull_meV_per_atom": 40, "band_gap_eV": 0.0, "states_at_fermi_level_per_eV_per_atom": 0.33, "unenhanced_sommerfeld_coefficient_mJ_per_K2_per_mol_of_atoms": 0.78, "density_g_per_cm3": 9.14, "volume_Å3_per_atom": 37.95, "magnetic_order": "none", "formation_energy_with_spin_orbit_eV_per_atom": -0.214, "band_gap_with_spin_orbit_eV": 0.0, "states_at_fermi_level_with_spin_orbit_per_eV_per_atom": 0.3, "dimensions_of_bonding": 3, "is_polar": false, "nearest_neighbours_Å": {"Au–Au": 2.96, "Au–Tl": 2.97, "Fr–Au": 3.61}, "neighbours": {"Fr": "6 Au at 3.61 to 3.88 Å, 4 Tl at 3.95 to 4.52 Å and 5 Fr at 4.18 to 4.64 Å", "Au": "1 Au at 2.96 Å, 2 Tl at 2.97 and 3.23 Å and 6 Fr at 3.61 to 3.88 Å", "Tl": "4 Au (2 at 2.97 and 2 at 3.23 Å) and 8 Fr at 3.95 to 4.52 Å"}, "lowest_mixture_of_other_formulas": [{"formula": "Fr2Au3Tl", "space_group": "Pmma", "share_of_atoms": 0.505, "formation_energy_eV_per_atom": -0.284, "structure_is_by_analogy": true}, {"formula": "FrAu", "space_group": "Cmcm", "share_of_atoms": 0.295, "formation_energy_eV_per_atom": -0.313, "structure_is_by_analogy": true}, {"formula": "Fr8Tl11", "space_group": "R-3c", "share_of_atoms": 0.2, "formation_energy_eV_per_atom": -0.182, "structure_is_by_analogy": true}], "energy_above_that_mixture_meV_per_atom": 40}, "structure": {"cell": {"a": 12.134, "b": 7.23, "c": 8.923, "beta": 104.19}, "sites": [["Fr", "8f", 0.1439, 0.1344, 0.1312], ["Au", "8f", 0.1452, 0.3573, 0.4936], ["Tl", "4e", 0, 0.5923, 0.25]], "relaxed_in": "r²SCAN", "before_relaxation": {"source": "a guess, made by putting other elements into another crystal's structure, with its cell estimated from like compounds, by learned potentials and a fit to DFT's volumes", "space_group": "C2/c", "cell": {"a": 12.197, "b": 7.185, "c": 8.979, "beta": 104.63}, "sites": [["Fr", "8f", 0.144, 0.1351, 0.1301], ["Au", "8f", 0.1474, 0.3546, 0.4896], ["Tl", "4e", 0, 0.5957, 0.25]]}}, "notes_on_the_results": {"notes": ["The formation energy is relative to bcc Fr (a calculated form, as the solid has never been made), fcc Au and hcp Tl.", "The relaxed crystal is itself among the listed phases, one built by analogy with a form of Cs₂Au₂Tl.", "No lower state came from starting with parallel spins."]}, "run_times": {"relaxation_and_ground_state": ["The learned potential PET-MAD, first guess at the structure, which DFT may not use (10 atoms): 13 s on 4 vCPUs (Intel Xeon).", "Our DFT code, r²SCAN single point, 2 runs (10 atoms): 46 s (100 k-points, light settings) and 1.8 min (24 k-points, spin-polarised) on 4 vCPUs (Intel Xeon).", "Our DFT code, r²SCAN single point, 2 runs (10 atoms, 100 k-points, spin-polarised, light settings): 59 to 68 s each on 16 vCPUs (Intel Xeon).", "Our DFT code, r²SCAN relaxation, 2 runs (10 atoms): 58 s (240 k-points, 2 steps) and 65 s (108 k-points, 9 steps) on 16 vCPUs.", "Our DFT code, r²SCAN single point with band energies (10 atoms, 147 k-points, bands at 164 k-points): 44 s on 16 vCPUs (Intel Xeon).", "Our DFT code, r²SCAN single point with density of states (10 atoms, 48 k-points, 384-point k-mesh for the density of states): 28 s on 16 vCPUs (Intel Xeon).", "Our DFT code, r²SCAN+SOC single point with density of states (10 atoms, 48 k-points, 384-point k-mesh for the density of states): 7.7 min on 16 vCPUs (Intel Xeon).", "Together these used 3.7 vCPU-hours."]}}